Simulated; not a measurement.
{"material": "P3₁21 Te(10-10) on R-3 Ba₂BiSbO₆(11-20)", "family": "junctions of semiconductors and insulators", "design": {"substrate": "Ba2BiSbO6", "film": "Te", "fit": 1}, "method": "One abrupt interface between two stoichiometric slabs in vacuum, at 0 K, with the film strained to the substrate. Indices are on the axes of each space group's standard setting. Each crystal was relaxed beforehand in r²SCAN+rVV10 in VASP. The learned potential PET-MAD ranked its faces and endings, and with D3 chose the arrangement, and but for magnetic metals and some other magnets set the film's thinning and inner displacements and each slab's far face, which DFT holds as they are. r²SCAN+rVV10 in our DFT code (PAW, 480 eV, dipole correction) relaxed up to 6 Å on each side of the interface, and the same atoms of each slab alone, for up to three pairs of endings. The values are those of the pair with the highest work of separation less the cost of its two cuts, which is the potential's less what the bare slabs gain in DFT. Band edges are those of the unstrained bulk crystals in HSE06, plus any spin–orbit shift from r²SCAN in VASP, lined up by the atoms' potentials in each slab's middle, and followed to the interface along any field there.", "check_against_measurements": {"summary": "The valence offsets were compared with published measurements on 103 pairs, whatever face was measured, and the conduction offsets on 40, many of them derived from measured gaps. They were 0.91 and 0.93 eV off (root mean square). Half of the valence offsets were within 0.38 eV, but 19 missed by over 1 eV, and the worst by 3.9 eV. Sorted afterwards, those with a face that is said to be made neutral by a partly filled plane, or with a warning of a field, did no better than predicting no change, and those with a gap of over 6 eV were about 1.2 eV off. The work and the dipole are unchecked. About a fifth of the library was added after this comparison: most of its magnets, ordered alloys and semimetals, every crystal of over 24 atoms, and those with Pr, Nd or a noble gas.", "properties": {"valence offset": {"bar": "missed, with a mean error in a change of 0.92 eV, against a bar of 0.35 and 1.76 for predicting no change", "least_change_taken_as_resolved": "0.95 eV"}, "conduction offset": {"bar": "missed, with a mean error in a change of 0.70 eV, against a bar of 0.35 and 1.42 for predicting no change", "least_change_taken_as_resolved": "0.95 eV"}}}, "warnings": ["Nothing tests how far the two crystals would react in time, or whether this interface could be grown. Other faces, endings or oxygen contents can give very different values."], "caution": "Some of these results are doubtful; see the notes after them.", "substrate": {"formula": "Ba2BiSbO6", "space_group": "R-3", "lattice_lengths_A": [6.066, 6.066, 14.669], "face": "(11-20)", "cells_in_the_ending": 1, "outer_planes_before_relaxing": "O₂, Ba₂BiSbO at 1.4 Å, O at 1.8 Å, O₃ at 2.9 Å (the cut goes through a plane of O₄, and leaves it partly filled, with O₂)", "on_the_relaxed_bare_face": "each element's outermost atom lies at a depth of 0.0 Å for O, 0.9 Å for Bi, 1.0 Å for Ba and 1.3 Å for Sb", "hse06_gap_eV": 2.7, "r2scan_rvv10_gap_without_spin_orbit_coupling_eV": 2.34, "spin_orbit_coupling_included": true, "bare_ionisation_energy_eV": 5.67, "bare_electron_affinity_eV": 2.97}, "film": {"formula": "Te", "space_group": "P3_121", "lattice_lengths_A": [4.467, 4.467, 5.95], "face": "(10-10)", "cells_in_the_ending": 1, "outer_planes_before_relaxing": "Te, Te at 1.0 Å, Te at 2.1 Å", "note": "The lattice lengths are the unstrained crystal's, and the bare levels the strained film's.", "hse06_gap_eV": 0.41, "r2scan_rvv10_gap_without_spin_orbit_coupling_eV": 0.34, "spin_orbit_coupling_included": true, "bare_ionisation_energy_eV": 4.72, "bare_electron_affinity_eV": 4.31}, "fit": "2 cells of Te(10-10) on 1 of Ba₂BiSbO₆(11-20), with [0001] along [1-10-1], in 51.4 Å² and 96 atoms; the film is strained by +1.1% and −4.4% in the plane and +1.4% along its normal", "values": {"valence_offset_eV": 1.24, "conduction_offset_eV": -1.05, "work_of_separation_J_per_m2": 0.38, "shortest_distance_across_A": 2.42, "interface_dipole_eV": 0.29, "alignment": "straddling (type I), with the lower conduction edge in Te and the higher valence edge in Te"}, "standard_errors": {}, "definitions": {"valence_offset_eV": "The film's valence edge less the substrate's.", "conduction_offset_eV": "The film's conduction edge less the substrate's.", "work_of_separation_J_per_m2": "The energy to part the interface into two relaxed slabs, with the film still strained.", "shortest_distance_across_A": "The shortest distance between an atom of the substrate and one of the film.", "interface_dipole_eV": "How far joining raises the film's levels against the substrate's, from where a common vacuum level puts them."}, "search": ["the learned potential PET-MAD, with D3's dispersion, relaxed 32 placings of 2 pairs of endings, and has a work of separation of 0.41 J/m² for this one", "Ba₂BiSbO₆ ends, before relaxing and in one cell of its face, in O₂, Ba₂BiSbO at 1.4 Å, O at 1.8 Å, O₃ at 2.9 Å (the cut goes through a plane of O₄, and leaves it partly filled, with O₂)", "Te ends, before relaxing and in one cell of its face, in Te, Te at 1.0 Å, Te at 2.1 Å", "Te is chiral, and the search may have laid it in either hand"], "other_endings": ["in the same DFT with Ba₂BiSbO₆ ending in O₂, Ba₂BiSbO at 1.7 Å, O at 2.1 Å (the cut goes through a plane of O₃, and leaves it partly filled, with O₂), which ranks 0.07 J/m² behind: valence offset +1.25 eV, conduction offset −1.04 eV, dipole +0.21 eV and work of separation 0.37 J/m², with a bare ionisation energy of 5.76 eV for Ba₂BiSbO₆ and Te–O nearest across (its joined cell's furthest atom, of O, moved 1.07 Å)"], "bonding": "shortest distance across 2.42 Å (Te–O, the film's atom first); contacts within 1.17 times their covalent radii and 0.7 Å of both atoms' shortest: Te–Ba 7.8 per nm² at 4.04–4.07 Å", "structure": {"cell_A": [[6.014, 0.0, 0.0], [-0.103, 8.542, 0.0], [0.0, 0.0, 56.0]], "symbols": "O O O Ba Ba Bi Sb O O O O O O Ba Ba Bi Sb O O O O O O Ba Ba Bi Sb O O O O O O Ba Ba Bi Sb O O O O O O Ba Ba Bi Sb O O O O O O Ba Ba Bi Sb O O O Te Te Te Te Te Te Te Te Te Te Te Te Te Te Te Te Te Te Te Te Te Te Te Te Te Te Te Te Te Te Te Te Te Te Te Te", "substrate_atoms": 60, "positions_from_the_learned_potential_A": [[0.68, 4.3, 7.44], [4.24, 8.51, 7.48], [2.74, 2.01, 8.62], [5.66, 2.16, 8.41], [5.61, 6.39, 8.48], [2.51, 4.29, 8.31], [2.9, 0.02, 8.7], [2.64, 6.57, 8.77], [1.03, 0.05, 9.28], [4.7, 4.13, 10.01], [3.91, 0.08, 10.37], [1.59, 4.22, 10.29], [5.94, 6.3, 11.3], [2.89, 6.33, 11.55], [2.98, 2.3, 11.52], [5.97, 0.0, 11.54], [5.95, 4.3, 11.49], [0.01, 2.33, 11.76], [4.42, 4.46, 12.77], [1.65, 8.32, 13.02], [1.21, 4.49, 13.06], [4.45, 8.35, 13.3], [3.0, 1.98, 14.27], [5.98, 2.13, 14.55], [-0.07, 6.41, 14.55], [2.96, 4.27, 14.55], [3.01, 0.0, 14.55], [2.91, 6.56, 14.84], [1.46, 0.19, 15.8], [4.71, 4.05, 16.05], [4.26, 0.22, 16.09], [1.5, 4.08, 16.34], [-0.06, 6.25, 17.3], [2.92, 6.4, 17.59], [2.99, 2.14, 17.59], [6.01, 0.0, 17.59], [5.96, 4.27, 17.59], [5.97, 2.29, 17.87], [4.42, 4.46, 18.84], [1.65, 8.32, 19.08], [1.21, 4.49, 19.12], [4.45, 8.35, 19.37], [2.95, 1.95, 20.4], [-0.02, 2.02, 20.59], [-0.05, 6.45, 20.58], [2.99, 4.28, 20.61], [2.92, 8.51, 20.64], [2.92, 6.53, 20.86], [1.36, 0.06, 21.84], [5.0, 4.18, 21.79], [4.26, 0.15, 22.16], [1.81, 4.25, 22.75], [0.07, 6.25, 23.37], [3.15, 6.38, 23.68], [3.19, 2.15, 23.73], [0.26, 0.0, 23.7], [-0.02, 4.26, 23.49], [0.16, 2.28, 23.53], [4.46, 4.27, 24.63], [2.08, 8.5, 24.72], [5.55, 2.23, 48.56], [3.49, 3.91, 47.63], [1.49, 2.15, 46.53], [5.32, 4.22, 44.57], [3.3, 1.64, 43.56], [1.26, 4.16, 42.53], [5.29, 2.05, 40.65], [3.28, 3.78, 39.64], [1.28, 2.03, 38.6], [5.27, 4.18, 36.73], [3.3, 1.64, 35.72], [1.26, 4.16, 34.68], [5.29, 2.05, 32.81], [3.28, 3.78, 31.79], [1.25, 2.05, 30.76], [5.21, 4.25, 28.47], [3.26, 1.79, 27.7], [1.28, 4.27, 26.55], [5.5, 6.5, 48.56], [3.44, 8.18, 47.63], [1.44, 6.42, 46.53], [5.27, 8.49, 44.57], [3.25, 5.91, 43.56], [1.2, 8.43, 42.53], [5.24, 6.32, 40.65], [3.23, 8.05, 39.64], [1.23, 6.3, 38.6], [5.22, 8.45, 36.73], [3.25, 5.91, 35.72], [1.2, 8.43, 34.68], [5.24, 6.32, 32.81], [3.23, 8.05, 31.79], [1.21, 6.32, 30.77], [5.08, 8.52, 28.88], [3.25, 6.16, 27.62], [1.08, 8.48, 26.8]], "relaxed_positions_A": [[0.68, 4.3, 7.44], [4.24, 8.51, 7.48], [2.74, 2.01, 8.62], [5.66, 2.16, 8.41], [5.61, 6.39, 8.48], [2.51, 4.29, 8.31], [2.9, 0.02, 8.7], [2.64, 6.57, 8.77], [1.03, 0.05, 9.28], [4.7, 4.13, 10.01], [3.91, 0.08, 10.37], [1.59, 4.22, 10.29], [5.94, 6.3, 11.3], [2.89, 6.33, 11.55], [2.98, 2.3, 11.52], [5.97, 0.0, 11.54], [5.95, 4.3, 11.49], [0.01, 2.33, 11.76], [4.42, 4.46, 12.77], [1.65, 8.32, 13.02], [1.21, 4.49, 13.06], [4.45, 8.35, 13.3], [3.0, 1.98, 14.27], [5.98, 2.13, 14.55], [-0.07, 6.41, 14.55], [2.96, 4.27, 14.55], [3.01, 0.0, 14.55], [2.91, 6.56, 14.84], [1.46, 0.19, 15.8], [4.71, 4.05, 16.05], [4.26, 0.22, 16.09], [1.5, 4.08, 16.34], [-0.06, 6.25, 17.3], [2.92, 6.4, 17.59], [2.99, 2.14, 17.59], [6.01, 0.0, 17.59], [5.96, 4.27, 17.59], [5.97, 2.29, 17.87], [4.42, 4.46, 18.84], [1.65, 8.32, 19.08], [1.21, 4.49, 19.12], [4.45, 8.35, 19.37], [2.95, 1.94, 20.4], [-0.02, 2.01, 20.6], [-0.04, 6.46, 20.59], [2.99, 4.27, 20.6], [2.92, 8.5, 20.64], [2.92, 6.52, 20.83], [1.37, 0.05, 21.85], [4.99, 4.18, 21.79], [4.28, 0.13, 22.13], [1.82, 4.24, 22.75], [0.09, 6.24, 23.36], [3.18, 6.38, 23.66], [3.23, 2.14, 23.71], [0.31, -0.01, 23.73], [-0.0, 4.26, 23.47], [0.16, 2.27, 23.51], [4.5, 4.27, 24.62], [2.11, 8.49, 24.67], [5.47, 2.28, 48.56], [3.41, 3.96, 47.63], [1.41, 2.19, 46.53], [5.24, 4.26, 44.57], [3.23, 1.69, 43.56], [1.18, 4.21, 42.53], [5.22, 2.09, 40.65], [3.2, 3.82, 39.64], [1.21, 2.07, 38.6], [5.19, 4.23, 36.73], [3.23, 1.69, 35.72], [1.18, 4.21, 34.68], [5.22, 2.09, 32.81], [3.2, 3.82, 31.79], [1.17, 2.08, 30.77], [5.29, 4.27, 28.48], [3.29, 1.75, 27.76], [1.32, 4.3, 26.57], [5.42, 6.55, 48.56], [3.36, 8.23, 47.63], [1.36, 6.46, 46.53], [5.19, 8.53, 44.57], [3.18, 5.96, 43.56], [1.13, 8.48, 42.53], [5.17, 6.36, 40.65], [3.15, 8.1, 39.64], [1.15, 6.34, 38.6], [5.14, 8.5, 36.73], [3.18, 5.96, 35.72], [1.13, 8.48, 34.68], [5.17, 6.36, 32.81], [3.15, 8.1, 31.79], [1.13, 6.36, 30.77], [5.12, 8.5, 28.95], [3.31, 6.15, 27.69], [1.11, 8.5, 26.87]], "largest_force_eV_per_A": 0.028}, "notes_on_the_results": {"known_limit": "Ba₂BiSbO₆'s gap here, which adds spin–orbit shifts from r²SCAN in VASP to HSE06's edges at a set of k-points, is probably wider than HSE06's own. ", "warnings": ["Ba₂BiSbO₆'s bare levels, and so the dipole, are those of its partly filled plane, and may be far from a real surface's. So may the line-up, where the crystals hardly bond."]}, "run_times": ["structure search with the learned potential PET-MAD and D3 (96 atoms): 362 s on 16 vCPUs (AMD EPYC).", "r²SCAN+rVV10 potentials and edges of a bulk crystal in our DFT code, 2 runs (3 to 10 atoms): 4 to 5 s each on 16 vCPUs (AMD EPYC).", "HSE06 band edges of a bulk crystal in our DFT code, 2 runs (3 to 10 atoms): 7 to 11 s each on 16 vCPUs (AMD EPYC, Intel Xeon).", "r²SCAN+rVV10 relaxation of a slab in our DFT code, 5 runs (36 to 96 atoms): 48 to 495 s each on 16 vCPUs (AMD EPYC).", "r²SCAN+rVV10 single point of a slab in our DFT code, 5 runs (36 to 96 atoms): 37 to 242 s each on 16 vCPUs (AMD EPYC, Intel Xeon)."]}